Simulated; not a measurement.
{"formula": "Fr2SiAs2", "space_group": "Ibam", "property": "orbital make-up of the electronic states", "method": {"name": "r²SCAN+rVV10, with Löwdin's projections of the states", "program": "our DFT code", "known_error": "In our tests on 61 crystals, our DFT code and VASP agreed within 0.05 eV on a centre and 1 point on a share nine times in ten, but another choice of orbitals often changes a share by 10 to 60% of itself, and typically moves a centre by 0.1 eV, or by 0.3 for an early metal's d and 0.7 for a metal's p."}, "notes": ["Our DFT code projects the states on free atoms' orbitals, made orthogonal by Löwdin's method, and our own script averages over energy, so counts and shares are approximate.", "A shell's centre is the mean energy of the middle 80% of its filled states, over all its element's atoms, and its marks are the means around their 10% and 90% points. Its count includes its share of the bonds, so a formally empty shell has one too.", "Energies are from the valence-band top, and states are counted down to −17 eV. A shell may have gaps between its marks, so its centre is a mean and needn't be a level. Weight in a distant band can pull a mark far out, and the centre too.", "The shares of the highest filled and the lowest empty state are means over any states that are degenerate with them. Those within 0.3 eV can differ, since a flatter band nearby can outweigh that state.", "The values leave out spin–orbit coupling.", "The remaining notes are on the crystal's structure and ground state.", "Nearly all the compounds of Fr from which the hull is built are copies of like elements' compounds, so a missing competing phase is likelier than usual.", "The gap in r²SCAN+rVV10 is typically 20 to 30% too narrow, by our tests."], "caution": "Some of these results are doubtful; see the notes after them.", "values": {"filled_shells": {"Si 3p": {"electrons_per_atom": 2.5, "centre_eV": null, "lower_mark_eV": null, "upper_mark_eV": -1.8}, "As 4s": {"electrons_per_atom": 1.7, "centre_eV": -10.11, "lower_mark_eV": -12.6, "upper_mark_eV": -4.9}, "As 4p": {"electrons_per_atom": 4.1, "centre_eV": -2.15, "lower_mark_eV": -6.0, "upper_mark_eV": -0.6}}, "shares_within_0.3_eV_of_the_valence_band_top_percent": {"As 4p": 94, "the rest": 5}, "shares_within_0.3_eV_of_the_conduction_band_bottom_percent": {"As 4p": 26, "Si 3p": 6, "As 4s": 2, "the rest": 66}, "shares_of_the_highest_filled_state_percent": {"As 4p": 97, "the rest": 3}, "shares_of_the_lowest_empty_state_percent": {"As 4s": 28, "As 4p": 2, "the rest": 70}}, "structure": {"cell": {"a": 7.677, "b": 14.735, "c": 6.452}, "sites": [["Fr", "8j", 0.1652, 0.3513, 0], ["Si", "4a", 0, 0, 0.25], ["As", "8j", 0.1545, 0.0886, 0]], "relaxed_in": "r²SCAN+rVV10", "starting_structure": "a guess, made by putting other elements into another crystal's structure, with its cell estimated from like compounds, by learned potentials and a fit to DFT's volumes"}, "ground_state": {"method": "r²SCAN+rVV10", "program": "our DFT code", "energy_above_hull_meV_per_atom": 0, "magnetic_order": "none"}, "notes_on_the_results": {"notes": ["Part of Si 3p lies far down, among the s bands, which pull its lower mark down to −11.1 eV, and can pull its centre too, which comes out at −4.97 eV, so neither is given as a value.", "The rest of the states lies in shells that aren't named, such as most elements' outer s, or in no orbital, as between the atoms. At the conduction-band bottom it is so large that the named shells are a poor description. Most metals' empty p shells aren't projected on, so their neighbours' counts and shares take in part of that weight."]}, "run_times": {"this_property": ["Our DFT code, r²SCAN+rVV10 single point with density of states (10 atoms, 5×5×5 k-mesh, 10×10×10 k-mesh for the density of states): 51 s on 16 vCPUs (Intel Xeon)."]}}